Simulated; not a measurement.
{"material": "F-43m GaN(110) on Pnma CaTiO₃(001)", "family": "junctions of semiconductors and insulators", "design": {"substrate": "CaTiO3", "film": "GaN F-43m", "fit": 1}, "method": "One abrupt interface between two stoichiometric slabs in vacuum, at 0 K, with the film strained to the substrate. Indices are on the axes of each space group's standard setting. Each crystal was relaxed beforehand in r²SCAN+rVV10 in VASP. The learned potential PET-MAD ranked its faces and endings, and with D3 chose the arrangement, and but for magnetic metals and some other magnets set the film's thinning and inner displacements and each slab's far face, which DFT holds as they are. r²SCAN+rVV10 in our DFT code (PAW, 480 eV, dipole correction) relaxed up to 6 Å on each side of the interface, and the same atoms of each slab alone, for up to three pairs of endings. The values are those of the pair with the highest work of separation less the cost of its two cuts, which is the potential's less what the bare slabs gain in DFT. Band edges are those of the unstrained bulk crystals in HSE06, plus any spin–orbit shift from r²SCAN in VASP, lined up by the atoms' potentials in each slab's middle, and followed to the interface along any field there.", "check_against_measurements": {"summary": "The valence offsets were compared with published measurements on 103 pairs, whatever face was measured, and the conduction offsets on 40, many of them derived from measured gaps. They were 0.91 and 0.93 eV off (root mean square). Half of the valence offsets were within 0.38 eV, but 19 missed by over 1 eV, and the worst by 3.9 eV. Sorted afterwards, those with a face that is said to be made neutral by a partly filled plane, or with a warning of a field, did no better than predicting no change, and those with a gap of over 6 eV were about 1.2 eV off. The work and the dipole are unchecked. About a fifth of the library was added after this comparison: most of its magnets, ordered alloys and semimetals, every crystal of over 24 atoms, and those with Pr, Nd or a noble gas.", "properties": {"valence offset": {"bar": "missed, with a mean error in a change of 0.92 eV, against a bar of 0.35 and 1.76 for predicting no change", "least_change_taken_as_resolved": "0.95 eV"}, "conduction offset": {"bar": "missed, with a mean error in a change of 0.70 eV, against a bar of 0.35 and 1.42 for predicting no change", "least_change_taken_as_resolved": "0.95 eV"}}}, "known_limit": "Our DFT code often warns that a k-mesh, which is shifted off Γ, lacks the crystal's symmetry. For 107 bulk crystals with that warning, the HSE06 gaps were within 0.1 eV of VASP's. Its effect on the slabs is untested.", "warnings": ["Nothing tests how far the two crystals would react in time, or whether this interface could be grown. Other faces, endings or oxygen contents can give very different values."], "substrate": {"formula": "CaTiO3", "space_group": "Pnma", "lattice_lengths_A": [5.444, 7.62, 5.363], "face": "(001)", "cells_in_the_ending": 1, "outer_planes_before_relaxing": "O₂, O at 0.7 Å, Ca₂Ti₂ at 1.1 Å, O at 1.5 Å", "on_the_relaxed_bare_face": "each element's outermost atom lies at a depth of 0.0 Å for O, 0.7 Å for Ca and 0.9 Å for Ti", "hse06_gap_eV": 3.93, "r2scan_rvv10_gap_without_spin_orbit_coupling_eV": 2.82, "spin_orbit_coupling_included": false, "bare_ionisation_energy_eV": 7.32, "bare_electron_affinity_eV": 3.4}, "film": {"formula": "GaN", "space_group": "F-43m", "lattice_lengths_A": [4.497, 4.497, 4.497], "face": "(110)", "cells_in_the_ending": 1, "outer_planes_before_relaxing": "GaN, GaN at 1.6 Å", "on_the_relaxed_bare_face": "each element's outermost atom lies at a depth of 0.0 Å for N and 0.2 Å for Ga", "note": "The lattice lengths are the unstrained crystal's, and the bare levels the strained film's.", "hse06_gap_eV": 3.0, "r2scan_rvv10_gap_without_spin_orbit_coupling_eV": 2.14, "spin_orbit_coupling_included": true, "bare_ionisation_energy_eV": 6.65, "bare_electron_affinity_eV": 3.65}, "fit": "3 cells of GaN(110) on 1 of CaTiO₃(001), with [1-1-2] along [100], in 41.5 Å² and 142 atoms; the film is strained by −1.1% and −2.2% in the plane and +1.0% along its normal", "values": {"valence_offset_eV": 1.94, "conduction_offset_eV": 1.02, "work_of_separation_J_per_m2": 1.69, "shortest_distance_across_A": 1.88, "interface_dipole_eV": 1.27, "alignment": "staggered (type II), with the lower conduction edge in CaTiO₃ and the higher valence edge in GaN"}, "standard_errors": {}, "definitions": {"valence_offset_eV": "The film's valence edge less the substrate's.", "conduction_offset_eV": "The film's conduction edge less the substrate's.", "work_of_separation_J_per_m2": "The energy to part the interface into two relaxed slabs, with the film still strained.", "shortest_distance_across_A": "The shortest distance between an atom of the substrate and one of the film.", "interface_dipole_eV": "How far joining raises the film's levels against the substrate's, from where a common vacuum level puts them."}, "search": ["the learned potential PET-MAD, with D3's dispersion, relaxed 32 placings, and has a work of separation of 1.69 J/m² for this one", "CaTiO₃ ends, before relaxing and in one cell of its face, in O₂, O at 0.7 Å, Ca₂Ti₂ at 1.1 Å, O at 1.5 Å", "GaN ends, before relaxing and in one cell of its face, in GaN, GaN at 1.6 Å"], "other_endings": [], "bonding": "shortest distance across 1.88 Å (Ga–O, the film's atom first); contacts within 1.17 times their covalent radii and 0.7 Å of both atoms' shortest: Ga–O 7.2 per nm² at 1.88–2.07 Å, N–Ti 4.8 per nm² at 2.16–2.66 Å, N–Ca 4.8 per nm² at 2.41–2.60 Å", "structure": {"cell_A": [[5.444, 0.0, 0.0], [0.0, 7.62, 0.0], [0.0, 0.0, 50.4]], "symbols": "O O O Ca Ti Ti Ca O O O O O O Ca Ti Ti Ca O O O O O O Ca Ti Ti Ca O O O O O O Ca Ti Ti Ca O O O O O O Ca Ti Ti Ca O O O O O O Ca Ti Ti Ca O O O O O O Ca Ti Ti Ca O O O Ga N Ga N Ga N Ga N Ga N Ga N Ga N Ga N Ga N Ga N Ga N Ga N Ga N Ga N Ga N Ga N Ga N Ga N Ga N Ga N Ga N Ga N Ga N Ga N Ga N Ga N Ga N Ga N Ga N Ga N Ga N Ga N Ga N Ga N Ga N Ga N", "substrate_atoms": 70, "positions_from_the_learned_potential_A": [[1.77, 3.75, 6.73], [1.77, 0.07, 6.73], [5.26, 5.72, 7.2], [2.92, 1.91, 7.64], [0.28, 7.57, 7.65], [0.28, 3.86, 7.66], [2.89, 5.72, 7.43], [5.28, 1.91, 7.67], [3.81, 4.02, 8.74], [3.81, 7.42, 8.74], [1.05, 4.06, 9.28], [1.05, 7.37, 9.28], [2.57, 1.9, 9.91], [5.23, 5.72, 10.31], [2.79, 0.01, 10.29], [2.79, 3.81, 10.29], [0.24, 1.91, 10.36], [2.84, 5.72, 10.71], [4.3, 3.5, 11.44], [4.3, 0.31, 11.44], [1.58, 3.51, 11.88], [1.58, 0.3, 11.88], [0.1, 5.72, 12.59], [2.95, 1.9, 12.95], [0.0, 0.0, 13.0], [0.0, 3.81, 13.0], [2.5, 5.72, 13.04], [5.34, 1.9, 13.41], [3.86, 4.11, 14.12], [3.86, 7.32, 14.12], [1.14, 4.11, 14.56], [1.14, 7.32, 14.56], [2.62, 1.9, 15.27], [5.22, 5.72, 15.64], [2.72, 0.0, 15.68], [2.72, 3.81, 15.68], [0.22, 1.9, 15.72], [2.82, 5.72, 16.09], [4.3, 3.51, 16.8], [4.3, 0.3, 16.8], [1.58, 3.51, 17.24], [1.58, 0.3, 17.24], [0.1, 5.72, 17.95], [2.95, 1.9, 18.32], [0.0, 0.0, 18.36], [0.0, 3.81, 18.36], [2.5, 5.72, 18.4], [5.34, 1.9, 18.77], [3.92, 4.11, 19.51], [3.89, 7.32, 19.51], [1.19, 4.14, 19.88], [1.16, 7.28, 19.94], [2.61, 1.88, 20.63], [5.22, 5.64, 20.99], [2.67, 0.02, 20.99], [2.66, 3.85, 21.14], [0.2, 2.01, 21.03], [2.89, 5.73, 21.48], [4.29, 3.43, 22.19], [4.35, 0.43, 22.2], [1.45, 3.51, 22.49], [1.62, 0.26, 22.62], [0.15, 5.68, 23.35], [2.8, 1.95, 23.67], [5.38, 0.13, 23.65], [5.19, 3.94, 23.84], [2.42, 6.0, 23.78], [0.27, 1.93, 24.38], [3.33, 4.09, 24.32], [4.04, 7.25, 24.74], [2.38, 6.31, 43.43], [4.04, 7.04, 43.67], [4.94, 6.42, 42.08], [1.3, 7.05, 42.03], [2.21, 6.43, 40.41], [2.22, 4.5, 40.44], [4.93, 6.43, 38.83], [1.31, 7.05, 38.83], [2.2, 6.43, 37.22], [2.22, 4.51, 37.22], [1.3, 1.35, 35.62], [1.31, 7.05, 35.62], [2.2, 6.43, 34.01], [4.03, 7.05, 34.01], [4.93, 6.43, 32.41], [1.31, 7.05, 32.41], [2.2, 6.43, 30.79], [2.23, 4.51, 30.81], [4.92, 6.42, 29.23], [1.3, 7.05, 29.17], [2.18, 6.46, 27.5], [2.28, 4.55, 27.61], [4.98, 6.35, 26.14], [1.26, 7.08, 25.86], [4.2, 1.23, 43.43], [0.41, 1.96, 43.67], [1.31, 1.34, 42.08], [3.12, 1.97, 42.03], [4.03, 1.35, 40.41], [4.04, 7.04, 40.44], [1.3, 1.35, 38.83], [3.12, 1.97, 38.83], [4.02, 1.35, 37.22], [4.03, 7.05, 37.22], [3.11, 3.89, 35.62], [3.12, 1.97, 35.62], [4.02, 1.35, 34.01], [0.4, 1.97, 34.01], [1.3, 1.35, 32.41], [3.12, 1.97, 32.41], [4.01, 1.35, 30.8], [4.03, 7.05, 30.82], [1.27, 1.34, 29.23], [3.09, 1.97, 29.23], [3.94, 1.32, 27.58], [4.01, 7.02, 27.65], [1.22, 1.34, 26.13], [2.98, 1.97, 26.08], [0.57, 3.77, 43.43], [2.22, 4.5, 43.67], [3.12, 3.88, 42.08], [4.93, 4.51, 42.03], [0.4, 3.89, 40.41], [0.41, 1.96, 40.44], [3.11, 3.89, 38.83], [4.94, 4.51, 38.83], [0.39, 3.89, 37.22], [0.4, 1.97, 37.22], [4.93, 6.43, 35.62], [4.94, 4.51, 35.62], [0.39, 3.89, 34.01], [2.22, 4.51, 34.01], [3.11, 3.89, 32.41], [4.94, 4.51, 32.41], [0.4, 3.89, 30.81], [0.39, 1.97, 30.82], [3.15, 3.89, 29.22], [4.98, 4.5, 29.2], [0.49, 3.87, 27.61], [0.31, 1.97, 27.66], [3.32, 3.79, 26.18], [5.14, 4.45, 25.97]], "relaxed_positions_A": [[1.77, 3.75, 6.73], [1.77, 0.07, 6.73], [5.26, 5.72, 7.2], [2.92, 1.91, 7.64], [0.28, 7.57, 7.65], [0.28, 3.86, 7.66], [2.89, 5.72, 7.43], [5.28, 1.91, 7.67], [3.81, 4.02, 8.74], [3.81, 7.42, 8.74], [1.05, 4.06, 9.28], [1.05, 7.37, 9.28], [2.57, 1.9, 9.91], [5.23, 5.72, 10.31], [2.79, 0.01, 10.29], [2.79, 3.81, 10.29], [0.24, 1.91, 10.36], [2.84, 5.72, 10.71], [4.3, 3.5, 11.44], [4.3, 0.31, 11.44], [1.58, 3.51, 11.88], [1.58, 0.3, 11.88], [0.1, 5.72, 12.59], [2.95, 1.9, 12.95], [0.0, 0.0, 13.0], [0.0, 3.81, 13.0], [2.5, 5.72, 13.04], [5.34, 1.9, 13.41], [3.86, 4.11, 14.12], [3.86, 7.32, 14.12], [1.14, 4.11, 14.56], [1.14, 7.32, 14.56], [2.62, 1.9, 15.27], [5.22, 5.72, 15.64], [2.72, 0.0, 15.68], [2.72, 3.81, 15.68], [0.22, 1.9, 15.72], [2.82, 5.72, 16.09], [4.3, 3.51, 16.8], [4.3, 0.3, 16.8], [1.58, 3.51, 17.24], [1.58, 0.3, 17.24], [0.1, 5.72, 17.95], [2.95, 1.9, 18.32], [0.0, 0.0, 18.36], [0.0, 3.81, 18.36], [2.5, 5.72, 18.4], [5.34, 1.9, 18.77], [3.91, 4.11, 19.5], [3.88, 7.32, 19.5], [1.19, 4.14, 19.88], [1.15, 7.28, 19.93], [2.61, 1.88, 20.63], [5.22, 5.64, 21.0], [2.68, 0.03, 20.99], [2.66, 3.85, 21.14], [0.21, 2.01, 21.04], [2.88, 5.73, 21.48], [4.28, 3.44, 22.19], [4.35, 0.43, 22.2], [1.44, 3.51, 22.49], [1.62, 0.26, 22.62], [0.15, 5.68, 23.35], [2.82, 1.95, 23.66], [5.38, 0.12, 23.65], [5.19, 3.94, 23.85], [2.42, 6.0, 23.78], [0.27, 1.93, 24.38], [3.31, 4.1, 24.32], [4.03, 7.24, 24.74], [2.38, 6.3, 43.44], [4.04, 7.04, 43.68], [4.94, 6.42, 42.08], [1.31, 7.04, 42.04], [2.22, 6.42, 40.42], [2.23, 4.5, 40.44], [4.93, 6.42, 38.83], [1.31, 7.04, 38.83], [2.21, 6.42, 37.23], [2.22, 4.5, 37.23], [1.3, 1.34, 35.62], [1.31, 7.04, 35.62], [2.21, 6.42, 34.02], [4.03, 7.04, 34.02], [4.93, 6.42, 32.41], [1.31, 7.04, 32.41], [2.2, 6.43, 30.79], [2.23, 4.51, 30.81], [4.93, 6.42, 29.23], [1.31, 7.04, 29.17], [2.18, 6.46, 27.51], [2.29, 4.54, 27.6], [4.98, 6.35, 26.14], [1.26, 7.07, 25.86], [4.2, 1.22, 43.44], [0.41, 1.96, 43.68], [1.31, 1.34, 42.08], [3.12, 1.97, 42.04], [4.03, 1.34, 40.42], [4.04, 7.04, 40.44], [1.3, 1.34, 38.83], [3.13, 1.96, 38.83], [4.02, 1.34, 37.23], [4.03, 7.04, 37.23], [3.12, 3.88, 35.62], [3.13, 1.96, 35.62], [4.02, 1.34, 34.02], [0.41, 1.96, 34.02], [1.3, 1.34, 32.41], [3.13, 1.96, 32.41], [4.01, 1.35, 30.81], [4.03, 7.04, 30.82], [1.27, 1.34, 29.23], [3.1, 1.97, 29.22], [3.94, 1.32, 27.59], [4.01, 7.02, 27.64], [1.23, 1.33, 26.12], [2.99, 1.95, 26.06], [0.57, 3.76, 43.44], [2.23, 4.5, 43.68], [3.13, 3.88, 42.08], [4.94, 4.51, 42.04], [0.4, 3.88, 40.42], [0.41, 1.96, 40.44], [3.12, 3.88, 38.83], [4.94, 4.5, 38.83], [0.39, 3.88, 37.23], [0.41, 1.96, 37.23], [4.93, 6.42, 35.62], [4.94, 4.5, 35.62], [0.39, 3.88, 34.02], [2.22, 4.5, 34.02], [3.12, 3.88, 32.41], [4.94, 4.5, 32.41], [0.41, 3.88, 30.81], [0.39, 1.96, 30.82], [3.15, 3.89, 29.22], [4.98, 4.5, 29.19], [0.49, 3.86, 27.61], [0.31, 1.96, 27.66], [3.33, 3.78, 26.17], [5.15, 4.44, 25.95]], "largest_force_eV_per_A": 0.009}, "run_times": ["structure search with the learned potential PET-MAD and D3 (142 atoms): 365 s on 16 vCPUs (AMD EPYC).", "r²SCAN+rVV10 potentials and edges of a bulk crystal in our DFT code, 2 runs (2 to 20 atoms): 6 to 10 s each on 16 vCPUs (AMD EPYC).", "HSE06 band edges of a bulk crystal in our DFT code (20 atoms): 12 s on 60 vCPUs (AMD EPYC).", "HSE06 band edges of a bulk crystal in our DFT code (2 atoms): 4 s on 16 vCPUs (AMD EPYC).", "r²SCAN+rVV10 relaxation of a slab in our DFT code, 3 runs (70 to 142 atoms): 55 to 687 s each on 16 vCPUs (AMD EPYC, Intel Xeon).", "r²SCAN+rVV10 single point of a slab in our DFT code, 3 runs (70 to 142 atoms): 65 to 304 s each on 16 vCPUs (AMD EPYC, Intel Xeon)."]}